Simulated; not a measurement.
{"series": "Adsorption of pyridine on hydroxylated Al₂O₃", "what_changes": "its form and face", "about": "These values are gathered from the members' own records, and the series may have further members that aren't given here. A pair of members is compared in the methods that have both. The methods disagree on it if two put it in opposite orders, each by more than any stated margin, and it's otherwise too close to tell if one is within that margin. Signs are counted likewise. A percentage is null where the mean size is within the margin. Agreement between methods doesn't show that they're right.", "quantities": [{"quantity": "adsorption energy, in eV", "methods_and_checks": ["Plane-wave PAW DFT, with one adsorbate in a periodic slab's cell. A learned potential proposed the poses, r²SCAN+rVV10 relaxed the best, and the other functionals took its lowest structure, which they relaxed again on metals and left as it was elsewhere, so another form may be lower in them. Each value is for the lowest structure found in which the adsorbate stays whole, counted from the clean slab and the free adsorbate, and is negative for binding. A member that reacted in every start, or in effect in its lowest structure, is missing. Reactions weren't searched for and no barrier was calculated, so a member with no remark on a lower product may be only metastable too. Members can also differ in their cell, as each one's coverage shows, and unlike surfaces in their slab's thickness and in how fully they're ended."], "members": [{"member": "hydroxylated α-Al₂O₃(0001), with 15.3 bridging OH per nm²", "note": "0.7 per nm²; hydrogen-bonded; its class is unchecked against measurements", "r²SCAN+rVV10": -0.63, "rev-vdW-DF2": -0.57, "RPBE-D3": -0.64, "HSE06-D3": -0.7, "ωB97M-V": -0.64}, {"member": "hydroxylated α-Al₂O₃(1-102), with 4.1 terminal OH and 4.1 bridging OH per nm²", "note": "0.8 per nm²; N bonded to the surface's Al at 2.03 Å; counted from a metastable form of the clean slab; its class is unchecked against measurements", "r²SCAN+rVV10": -1.63, "rev-vdW-DF2": -1.44, "RPBE-D3": -1.39, "HSE06-D3": -1.66, "ωB97M-V": -1.7}, {"member": "amorphous Al₂O₃ with 7.2 OH per nm²", "note": "0.9 per nm²; N bonded to the surface's Al at 2.04 Å; counted from a metastable form of the clean slab; its class is unchecked against measurements", "r²SCAN+rVV10": -1.46, "rev-vdW-DF2": -1.35, "RPBE-D3": -1.35, "HSE06-D3": -1.44, "ωB97M-V": -1.48}], "agreement": {"margin": 0.05, "all methods": {"on_each_member's_sign": {"agree": 3, "disagree": 0}, "on_each_pair's_order": {"agree": 2, "disagree": 0, "too_close_to_tell": 1}}, "rev-vdW-DF2 against r²SCAN+rVV10": {"on_each_member's_sign": {"agree": 3, "disagree": 0}, "on_each_pair's_order": {"agree": 3, "disagree": 0}, "mean_difference": 0.12, "mean_absolute_difference_as_percent_of_the_mean_size": 9.7, "mean_absolute_difference_in_changes_between_members_as_percent_of_their_mean_size": 13.0}, "RPBE-D3 against r²SCAN+rVV10": {"on_each_member's_sign": {"agree": 3, "disagree": 0}, "on_each_pair's_order": {"agree": 2, "disagree": 0, "too_close_to_tell": 1}, "mean_difference": 0.113, "mean_absolute_difference_as_percent_of_the_mean_size": 9.7, "mean_absolute_difference_in_changes_between_members_as_percent_of_their_mean_size": 25.0}, "HSE06-D3 against r²SCAN+rVV10": {"on_each_member's_sign": {"agree": 3, "disagree": 0}, "on_each_pair's_order": {"agree": 3, "disagree": 0}, "mean_difference": -0.0267, "mean_absolute_difference_as_percent_of_the_mean_size": 3.2, "mean_absolute_difference_in_changes_between_members_as_percent_of_their_mean_size": 9.0}, "ωB97M-V against r²SCAN+rVV10": {"on_each_member's_sign": {"agree": 3, "disagree": 0}, "on_each_pair's_order": {"agree": 3, "disagree": 0}, "mean_difference": -0.0333, "mean_absolute_difference_as_percent_of_the_mean_size": 2.7, "mean_absolute_difference_in_changes_between_members_as_percent_of_their_mean_size": 6.0}}}]}